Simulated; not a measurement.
{"property": "nucleation of a metal on a surface: a small cluster, flat against heaped", "metal": "Re", "atoms": 2, "substrate": "hydroxylated α-Al₂O₃(0001), with 15.3 bridging OH per nm²", "series": ["Re clusters on hydroxylated α-Al₂O₃(0001), with 15.3 bridging OH per nm², by the number of atoms", "Clusters of 2 atoms on hydroxylated α-Al₂O₃(0001), with 15.3 bridging OH per nm², by the metal", "Clusters of 2 Re atoms, by the substrate"], "slab": "The slab was cut from the bulk crystal, with 4 Al–O₃–Al layers, of which the lowest is held. Each outer Al was replaced by three H. Its back is bare and relaxed. Its cell has 154 atoms.", "method": "Plane-wave PAW DFT, with a dipole correction, a 2×2 k-mesh and 0.03 eV of Gaussian smearing, from which the energies are extrapolated to none. r²SCAN+rVV10 (cutoff 570 eV) chose the structures. PBEsol (510 eV) and rev-vdW-DF2 (510 eV) relaxed those again wherever they give a value, with no wider search. All are on r²SCAN+rVV10's lattice. HSE06+D3(BJ) (510 eV) gives single points on r²SCAN+rVV10's structures. In the DFT code each final energy had a search for lower electronic states with collinear spins, which doesn't try every magnetic order. There is no spin–orbit, zero-point or thermal term, and no vibrations were calculated. The free atom is in each method's lowest state, which needn't be the real atom's.", "search": "The learned potentials PET-MAD-S v1.6.0 and PET-OMat-S v1.0.0 (with D3) and a third one relaxed 350 random, grown and altered starts, and any that split or came within 4.3 Å of its periodic image was dropped. r²SCAN+rVV10 at 450 eV on a 1×1 k-mesh shifted off Γ began to relax 16 of their low structures, and went on with 8, of which 4 had the full settings. A potential also chose some of the relaxations' steps, but every structure here ends on DFT's own forces (at most 0.06 eV/Å, or 0.08 in the other relaxed methods).", "definitions": "A cluster is heaped if an atom sits on top of others, or stands over 1.2 Å above one and clearly further from the slab, so an upright one counts. Any other is called flat, and can be tilted, puckered or even three-dimensional. Either may be a saddle. One under which a bond of the slab has parted counts apart, as reacted. Reactions, alloying and defects weren't searched for. But for their difference, the energies are of the lower of flat and heaped, and a positive binding is a gain.", "known_errors": "This method missed our own marks against measurements. In r²SCAN+rVV10, dimers' binding on metals had a median error of 47% (0.09 eV; always guessing the measured median gives 34%), too strong in 6 of 14, with the right sign in 10 of 11 changes over 0.1 eV. Lone atoms' binding, nearly all on metals, had a median error of 26% (0.53 eV; always guessing the measured median gives 15%), too strong in 21 of 26, with the right sign in 48 of 62 changes over 0.1 eV. Whether the flat cluster of six is the lower gave the observed wetting in 50 of 59 pairs, and wrongly said 'wets' in 9 and 'does not wet' in 0, while guessing that metals alone are wetted gets 50. No nitride, silica or passivated face was among these. A search of twice the effort from another seed, on 25 random pairs of this sort, ended over 0.1 eV lower for 8 of 129 structures and as much higher for 1 (by at most 1.2 eV, or 11% of that one's binding against free atoms). It found 6 forms that the first hadn't, and missed 3. With a denser mesh (and a metal one layer thicker) or a wider sheet, the binding per atom of 12 clusters of four against free atoms moved by at most 0.09 eV (2%). Heaped less flat moved by at most 0.11 eV (10% of its mean size), but for one case whose new search missed the lowest heap, by 2.0 eV.", "doubts": ["Some of these results are doubtful; see the notes after them."], "note": "Its flat form's atoms differ in height by 1.1 Å, so that form isn't a level layer.", "energies_eV": {"heaped less flat, for the whole cluster (positive if flat is lower)": {"r²SCAN+rVV10": -0.17, "PBEsol": 0.01, "rev-vdW-DF2": -0.13, "HSE06+D3(BJ)": -0.17}, "binding per atom, against lone adatoms": {"r²SCAN+rVV10": 1.65, "PBEsol": 2.41, "rev-vdW-DF2": 2.17, "HSE06+D3(BJ)": 1.26}, "binding of the last atom, against a lone adatom": {"r²SCAN+rVV10": 3.29, "PBEsol": 4.83, "rev-vdW-DF2": 4.33, "HSE06+D3(BJ)": 2.51}, "energy per atom over the bulk metal": {"r²SCAN+rVV10": 5.53, "PBEsol": 5.71, "rev-vdW-DF2": 5.31}, "binding per atom, against free atoms": {"r²SCAN+rVV10": 2.43, "PBEsol": 3.08, "rev-vdW-DF2": 2.77, "HSE06+D3(BJ)": 2.07}}, "agreement_on_the_sign": {"heaped less flat, for the whole cluster (positive if flat is lower)": "too close to tell, as a value is within 0.05 eV of zero", "binding per atom, against lone adatoms": "all 4 methods agree"}, "structures_in_r²SCAN+rVV10": {"surface_cell_ang": [[12.58, 0.0], [-6.29, 10.89]], "flat": {"shape": "a line", "raised_atoms": 0, "distances_between_neighbours_ang": [2.11], "each_atom's_nearest_in_the_slab_ang": ["H 2.48", "O 2.15"], "heights_over_the_clean_slab's_highest_atom_but_H_ang": [3.27, 2.14], "largest_move_of_a_slab_atom_but_H_ang": 0.16, "bader_charge_e": 0.04, "atoms'_Hirshfeld_moments_muB": [-1.8, 1.7], "moment_of_the_cell_muB": 0.0, "highest_filled_and_lowest_empty_level_on_the_mesh_from_the_vacuum_eV": [-3.96, -2.77], "binding_within_the_cluster_lifted_off_and_frozen_eV": 3.12, "binding_of_that_frozen_cluster_to_the_slab_eV": 1.57, "distance_to_its_periodic_image_ang": 10.9, "atoms_from_its_middle_ang": ["Re -0.89 0.03 0.56", "Re 0.89 -0.03 -0.56"], "nearest_slab_atoms_ang": ["O 0.95 0.14 -2.70", "H -1.53 -0.20 -1.82", "H 1.69 0.78 -2.83", "H -0.53 1.87 -1.83", "H 0.35 -2.82 -1.85", "O 2.83 -1.77 -2.69", "H 3.99 0.23 -1.87", "H 2.07 2.87 -1.83", "O 0.16 -2.52 -2.75"]}, "heaped": {"shape": "a line", "raised_atoms": 1, "distances_between_neighbours_ang": [2.11], "each_atom's_nearest_in_the_slab_ang": ["O 2.11", "H 2.91, H 3.19"], "heights_over_the_clean_slab's_highest_atom_but_H_ang": [2.1, 3.38], "largest_move_of_a_slab_atom_but_H_ang": 0.1, "bader_charge_e": 0.01, "atoms'_Hirshfeld_moments_muB": [1.8, -1.9], "moment_of_the_cell_muB": 0.0, "highest_filled_and_lowest_empty_level_on_the_mesh_from_the_vacuum_eV": [-3.83, -2.73], "binding_within_the_cluster_lifted_off_and_frozen_eV": 3.11, "binding_of_that_frozen_cluster_to_the_slab_eV": 1.75, "distance_to_its_periodic_image_ang": 11.0, "atoms_from_its_middle_ang": ["Re -0.35 -0.76 -0.64", "Re 0.35 0.76 0.64"], "nearest_slab_atoms_ang": ["O -0.07 -0.58 -2.72", "H 0.67 0.07 -2.83", "H -2.63 -0.66 -1.89", "H -1.56 1.21 -1.87", "H 1.01 2.07 -1.87", "H 1.93 -2.38 -1.88", "H -0.46 -3.55 -1.92", "O -2.70 -1.01 -2.79", "O -0.86 -3.22 -2.73", "O -1.79 1.41 -2.79"]}}, "states_in_HSE06+D3(BJ)": {"flat": {"moment_of_the_cell_muB": 0.0, "highest_filled_and_lowest_empty_level_on_the_mesh_from_the_vacuum_eV": [-4.05, -2.3]}, "heaped": {"moment_of_the_cell_muB": 0.0, "highest_filled_and_lowest_empty_level_on_the_mesh_from_the_vacuum_eV": [-3.93, -2.16]}, "clean slab": {"band_edges_from_the_vacuum_on_a_3x3_mesh_through_Gamma_eV": [-6.32, -0.63]}, "D3's_part_of_heaped_less_flat_which_can_jump_with_coordination_eV": 0.05}, "lone_adatom": {"binding_against_the_free_atom_eV": {"r²SCAN+rVV10": 0.78, "PBEsol": 0.67, "rev-vdW-DF2": 0.6, "HSE06+D3(BJ)": 0.82}, "in_r²SCAN+rVV10": {"each_atom's_nearest_in_the_slab_ang": ["O 2.32"], "heights_over_the_clean_slab's_highest_atom_but_H_ang": [2.3], "largest_move_of_a_slab_atom_but_H_ang": 0.06, "bader_charge_e": 0.03, "atoms'_Hirshfeld_moments_muB": [4.8], "moment_of_the_cell_muB": 5.0, "highest_filled_and_lowest_empty_level_on_the_mesh_from_the_vacuum_eV": [-4.26, -2.43]}}, "free_atom's_unpaired_electrons": {"r²SCAN+rVV10": 5.0, "PBEsol": 5.0, "rev-vdW-DF2": 5.0, "HSE06+D3(BJ)": 5.0}, "bulk_metal_cohesive_energy_eV": {"r²SCAN+rVV10": 7.96, "PBEsol": 8.79, "rev-vdW-DF2": 8.08}, "clean_slab_in_r²SCAN+rVV10": {"band_edges_from_the_vacuum_on_a_3x3_mesh_through_Gamma_eV": [-5.57, -0.57]}, "notes_on_the_results": {"doubts": ["Under the flat cluster, a slab atom over 4.5 Å away moved by 1.1 Å, so its energy may include a change of the surface itself.", "The program questioned the state or energy of the lone adatom in HSE06+D3(BJ) (dispersion_reference_change)."]}, "run_times": ["relaxations with a learned potential, and not DFT, 4 runs (155 to 156 atoms): 2 to 16 s each on one shared H100.", "search for a cluster's structures on the learned potential PET-MAD-S v1.6.0, 2 runs (155 to 156 atoms): 359 to 949 s each on 8 vCPUs (AMD EPYC, Intel Xeon).", "search for a cluster's structures on the learned potential PET-OMat-S v1.0.0, 2 runs (155 to 156 atoms): 690 to 1,858 s each on 8 vCPUs (AMD EPYC, Intel Xeon).", "r²SCAN+rVV10 points of a first look at a cluster, in the DFT code, 7 runs (155 to 156 atoms): 193 to 806 s each on 8 vCPUs (AMD EPYC, AMD EPYC 9755, Intel Xeon).", "r²SCAN+rVV10 points of a first look at a cluster (first steps chosen on PET-MAD-S v1.6.0, corrected to them), in the DFT code, 8 runs (155 to 156 atoms): 193 to 731 s each on 8 vCPUs (AMD EPYC, AMD EPYC 9755, Intel Xeon).", "r²SCAN+rVV10 points of a first look at a cluster (first steps chosen on PET-OMat-S v1.0.0, corrected to them), in the DFT code, 9 runs (155 to 156 atoms): 227 to 623 s each on 8 vCPUs (AMD EPYC, AMD EPYC 9755, Intel Xeon).", "r²SCAN+rVV10 points that relax a cluster (first steps chosen on PET-OMat-S v1.0.0, corrected to them), in the DFT code, 4 runs (155 to 156 atoms): 532 to 1,985 s each on 8 vCPUs (AMD EPYC, Intel Xeon).", "r²SCAN+rVV10 points that relax a cluster (first steps chosen on PET-MAD-S v1.6.0, corrected to them), in the DFT code, 3 runs (155 to 156 atoms): 158 to 602 s each on 8 vCPUs (AMD EPYC, Intel Xeon).", "r²SCAN+rVV10 points that relax a cluster, in the DFT code, 5 runs (155 to 156 atoms): 63 to 519 s each on 8 vCPUs (AMD EPYC, Intel Xeon).", "r²SCAN+rVV10 points that relax a cluster, with the search for lower states (first steps chosen on PET-OMat-S v1.0.0, corrected to them), in the DFT code (156 atoms): 1,835 s on 16 vCPUs (Intel Xeon).", "r²SCAN+rVV10 points that relax a cluster, with the search for lower states (first steps chosen on PET-MAD-S v1.6.0, corrected to them), in the DFT code, 2 runs (155 to 156 atoms): 281 to 974 s each on 16 vCPUs (AMD EPYC, Intel Xeon).", "r²SCAN+rVV10 points that relax a cluster, with the search for lower states, in the DFT code, 3 runs (155 to 156 atoms): 346 to 4,569 s each on 16 vCPUs (AMD EPYC, Intel Xeon).", "PBEsol points that relax a cluster, with the search for lower states (first steps chosen on PET-OMat-S v1.0.0, corrected to them), in the DFT code (156 atoms): 946 s on 16 vCPUs (AMD EPYC).", "PBEsol points that relax a cluster, with the search for lower states, in the DFT code, 2 runs (156 atoms): 370 to 2,536 s each on 16 vCPUs (AMD EPYC, Intel Xeon).", "rev-vdW-DF2 points that relax a cluster, with the search for lower states (first steps chosen on PET-OMat-S v1.0.0, corrected to them), in the DFT code (156 atoms): 1,298 s on 16 vCPUs (Intel Xeon).", "HSE06+D3(BJ) single point of a cluster on its slab, with the search for lower states, in the DFT code, 2 runs (156 atoms): 71 to 72 s each on one H100.", "r²SCAN+rVV10 single points of a cluster lifted off its slab, with the search for lower states, in the DFT code, 2 runs (2 atoms): 361 to 382 s each on 8 vCPUs (Intel Xeon).", "rev-vdW-DF2 points that relax a cluster, with the search for lower states, in the DFT code (156 atoms): 3,598 s on 16 vCPUs (Intel Xeon).", "r²SCAN+rVV10 relaxation of a clean slab (154 atoms): 156 s on 16 vCPUs (AMD EPYC).", "test of whether clusters break a slab's bonds, on the learned potential PET-MAD-S v1.6.0 (158 atoms): 300 s on 4 vCPUs (Intel Xeon).", "test of whether clusters break a slab's bonds, on the learned potential PET-OMat-S v1.0.0 (158 atoms): 315 s on 4 vCPUs (Intel Xeon).", "drawing of a cluster's random starts, 14 runs (155 to 160 atoms): 2 to 3 s each on 4 vCPUs (Intel Xeon).", "PBEsol relaxation of a clean slab, 2 runs (154 atoms): 37 to 89 s each on 16 vCPUs (AMD EPYC).", "PBEsol points that relax a cluster, with the search for lower states (first steps chosen on PET-MAD-S v1.6.0, corrected to them), in the DFT code (155 atoms): 323 s on 16 vCPUs (Intel Xeon).", "rev-vdW-DF2 relaxation of a clean slab, 2 runs (154 atoms): 47 to 117 s each on 16 vCPUs (AMD EPYC).", "rev-vdW-DF2 points that relax a cluster, with the search for lower states (first steps chosen on PET-MAD-S v1.6.0, corrected to them), in the DFT code (155 atoms): 255 s on 16 vCPUs (AMD EPYC).", "HSE06+D3(BJ) single point of a cluster on its slab, with the search for lower states, in the DFT code (155 atoms): 993 s on 32 vCPUs (AMD EPYC).", "r²SCAN+rVV10 single point of a clean slab, with the search for lower states, in the DFT code (154 atoms): 119 s on 16 vCPUs (AMD EPYC).", "r²SCAN+rVV10 states of a free atom in the DFT code (1 atoms): 43 s on 8 vCPUs (AMD EPYC).", "r²SCAN+rVV10 relaxation of a bulk metal in the DFT code (2 atoms): 18 s on 8 vCPUs (AMD EPYC).", "r²SCAN+rVV10 single point of a clean slab, for its band edges, in the DFT code (154 atoms): 10 s on one H200.", "PBEsol single point of a clean slab, with the search for lower states, in the DFT code (154 atoms): 77 s on 16 vCPUs (AMD EPYC).", "PBEsol states of a free atom in the DFT code (1 atoms): 14 s on 8 vCPUs (AMD EPYC).", "PBEsol relaxation of a bulk metal in the DFT code (2 atoms): 11 s on 8 vCPUs (AMD EPYC).", "rev-vdW-DF2 single point of a clean slab, with the search for lower states, in the DFT code (154 atoms): 87 s on 16 vCPUs (AMD EPYC).", "rev-vdW-DF2 states of a free atom in the DFT code (1 atoms): 25 s on 8 vCPUs (AMD EPYC).", "rev-vdW-DF2 relaxation of a bulk metal in the DFT code (2 atoms): 15 s on 8 vCPUs (AMD EPYC).", "HSE06+D3(BJ) single point of a clean slab, with the search for lower states, in the DFT code (154 atoms): 43 s on one H200.", "HSE06+D3(BJ) states of a free atom in the DFT code (1 atoms): 29 s on 8 vCPUs (AMD EPYC).", "HSE06+D3(BJ) single point of a clean slab, for its band edges, in the DFT code (154 atoms): 13 s on one H100."]}